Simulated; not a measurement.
{"reaction": "Ni(Me-amd)2 + Al(CH3)3 → Ni(Me-amd)(CH3) + Al(Me-amd)(CH3)2", "what": "Exchange of ligands in the gas: Me-amd on Ni changes places with CH3 on the Al of Al(CH3)3.", "abbreviations": {"Me-amd": "N,N'-dimethylacetamidinate, C4H9N2"}, "about": "One reaction of two uncharged molecules in the gas. The first is a precursor for atomic layer or chemical vapour deposition, a fragment of one or the product of its earlier exchanges, and the other a co-reactant, etchant, by-product or radical that it may meet. Such reactions run where doses overlap, and are only analogues of those on a surface. The reaction was listed by rule, so the same pair may react faster in another way, and its molecules may never have been made. Each is taken as a monomer, though some, such as BH3 and many of Al's, dimerise. Formulas show which atoms are joined, and no multiple bonds.", "method": {"program": "PySCF 2.15.1, in Gaussian basis sets with density fitting. Elements beyond Kr have scalar-relativistic core potentials, and lighter ones no relativity.", "search": "The learned potential OrbMol-v2 searched each molecule's shapes, conformers and spins. It sought the path from random guesses with the bonds half made, and by drawing the free molecules together, and followed each saddle down on both sides. Isomers of one complex are taken to interconvert freely.", "structures": "The lowest few forms of each molecule and the lowest path's saddles were relaxed in ωB97X-D3(BJ), in def2-TZVP with def2-SVP on C and H. So were that path's intermediates, and the reactants' complex and the deepest one where the potential binds them by over 34 kJ/mol, in one whole spin. That functional also gave the harmonic vibrations (by finite differences), the dipoles, the Mayer bond orders and the Hirshfeld charges, whose free atoms are spherical, spin-restricted Hartree–Fock ones.", "energies": "Single points on those structures in def2-TZVPD, with no counterpoise correction. ωB97M-V is the main method, and each molecule has the spin that is lowest in it. Open shells are unrestricted, and so is a singlet saddle, pair's complex or molecule with a partly filled d shell, where ωB97X-D3(BJ) finds that lower. Those states were tested for stability only in that functional, from which the others start. The d⁰ molecules of Cr, Ru and Os were tested too, unless a doubt says otherwise, but are taken as open shells only where all four functionals prefer that by 8 kJ/mol or more, since exact exchange favours it. Other singlet molecules are restricted and untested. r²SCAN has no exact exchange, and usually puts barriers too low. Spin–orbit coupling is left out, but for the levels of free O, OH and halogen atoms, which are from separate first-order PBE0 runs in our DFT code.", "thermal_terms": "Ideal gases at 1 bar, of rigid rotors with unscaled harmonic vibrations, each in one conformer. The entropy of modes under about 100 cm⁻¹ is damped by Grimme's formula. All the methods share these terms.", "rates": "Transition-state theory from the free reactants over each saddle, with Eckart's tunnelling. That is in series with their meeting, as hard spheres 5 Å across, and with the products' parting, by detailed balance with such a meeting (or for a single product, with its falling apart at kT/h). They're forward rates, in the limit of high pressure, with any complex in a steady state. An error of 10 kJ/mol changes one eightfold at 300 °C. The shared entropies' error can be tenfold too, and isn't in the spread."}, "known_errors": ["Against measurements on small molecules, ωB97M-V missed three of our five marks. Its reaction enthalpies are off by 7 kJ/mol on average (8%) in 27 cases with no transition metal, which passed, and by 20 (24%) in 14 with one, which missed. Its 16 rates of abstraction are off threefold on average, which passed. Its 12 other rates are off twentyfold, and their changes between like cases by 106%, which missed. The worst are its only two of transition metals: Ti(NMe2)4 with NH3 is ten million times too slow, for no known reason, and Fe(CO)4 with H2, which changes spin, 20,000 times too fast. Its 20 activation energies are off by 7 kJ/mol (42%), which missed. In that order CCSD(T), which lacks that Ti case, is off by 6%, 16%, elevenfold, eightfold and 21%. Four more cases have no calculated rate. Nearly all the rates are of silanes and germanes, and none is of Mo, W, Ru, Rh or Ir, nor of an exchange between centres, a silylation, an addition to an oxo or a transfer of O.", "In 47 random cases with a rate, most of them small, a separate search from other random starts gave one over ten times higher in 1 (2%), by 300,000 times, and over ten times lower in 2.", "DFT refines only the potential's lowest saddle for a stage, unless that fails. "], "molecules": {"Ni(Me-amd)2": {"spin": "singlet", "other_spins_over_it_kJ_mol": {"triplet": {"ωB97M-V": 24.0, "PW6B95-D3(BJ)": 24.0, "PBE0-D3(BJ)": 18.0, "r²SCAN-D4": 35.5}}, "reacting_bonds": ["Ni–N 1.92 Å, order 0.61; summed over that group's 2 donor atoms, 1.21"], "charges_e": ["Ni +0.18"], "dipole_D": 0.03, "symmetry_number": 2}, "Al(CH3)3": {"spin": "singlet", "reacting_bonds": ["Al–C 1.96 Å, order 1.05"], "dipole_D": 0.01, "symmetry_number": 6}, "Ni(Me-amd)(CH3)": {"spin": "triplet", "other_spins_over_it_kJ_mol": {"singlet, as one determinant that mixes spins (⟨S²⟩ is 0.49 in ωB97M-V), so the pure spin's gap can be twice this": {"ωB97M-V": 23.8, "PW6B95-D3(BJ)": 19.4, "PBE0-D3(BJ)": 24.7, "r²SCAN-D4": 18.7}}, "reacting_bonds": ["Ni–C 1.95 Å, order 1.05"], "charges_e": ["Ni +0.36"], "dipole_D": 2.95, "symmetry_number": 1}, "Al(Me-amd)(CH3)2": {"spin": "singlet", "reacting_bonds": ["Al–N 1.94 Å, order 0.64; summed over that group's 2 donor atoms, 1.28"], "charges_e": ["Al +0.49"], "dipole_D": 4.05, "symmetry_number": 2}}, "reaction_enthalpy_at_298_K_kJ_mol": {"ωB97M-V": -32.9, "PW6B95-D3(BJ)": -31.4, "PBE0-D3(BJ)": -37.9, "r²SCAN-D4": -20.4, "range": "17.5 kJ/mol, 57% of their mean size", "signs": "agree"}, "of_which_zero_point_kJ_mol": 0.2, "reaction_entropy_at_298_K_J_mol_K": 34.3, "ωB97M-V_reaction_free_energy_at_1_bar_kJ_mol": {"100 °C": -46.4, "200 °C": -50.9, "300 °C": -55.6, "400 °C": -60.4}, "paths": [{"whole_spin": "singlet", "tries": 312, "path": "The lowest found, which DFT didn't confirm whole, so it has no rate. A lower one may exist.", "stages": [{"saddle_between": "the reactants' complex and an intermediate with both the old and the new bonds, by descents in DFT", "imaginary_mode_cm-1": "70i", "enthalpy_over_the_free_reactants_at_298_K_kJ_mol": {"ωB97M-V": -78.4, "PW6B95-D3(BJ)": -78.2, "PBE0-D3(BJ)": -79.8, "r²SCAN-D4": -66.5, "range": "13.3 kJ/mol, 18% of their mean size", "signs": "agree"}, "of_which_zero_point_kJ_mol": 6.6, "entropy_at_298_K_J_mol_K": -189.4, "parting": ["Ni–N 2.01 Å, order 0.43; summed over that group's 2 donor atoms, 0.71", "Al–C 2.06 Å, order 0.79"], "forming": ["Ni–C 2.30 Å, order 0.35", "Al–N 1.97 Å, order 0.49"], "other_bonds_between_the_two": ["Ni–Al 2.64 Å, order 0.16"], "charge_on_the_first_reactants_atoms_e": 0.2, "spin_on_them": -0.06, "structure_Å": "Ni 0.00 0.00 0.00; C -3.20 -0.85 1.19; H -3.89 -1.43 0.56; H -2.73 -1.54 1.91; H -3.79 -0.12 1.77; N -2.16 -0.18 0.43; C -2.39 0.53 -0.61; C -3.71 0.76 -1.29; H -3.71 0.30 -2.29; H -3.87 1.84 -1.41; H -4.54 0.33 -0.71; N -1.23 1.15 -1.09; C -1.13 1.37 -2.53; H -1.26 0.43 -3.09; H -1.86 2.11 -2.90; H -0.12 1.75 -2.75; C 1.54 -1.24 -2.63; H 1.45 -2.27 -3.02; H 0.95 -0.59 -3.28; H 2.60 -0.93 -2.74; N 1.06 -1.12 -1.27; C 1.65 -1.72 -0.25; C 2.86 -2.61 -0.37; H 2.98 -3.25 0.51; H 3.76 -2.00 -0.48; H 2.78 -3.25 -1.27; N 1.07 -1.38 0.89; C 1.61 -1.68 2.19; H 1.73 -2.77 2.36; H 0.92 -1.31 2.96; H 2.60 -1.21 2.38; Al -0.60 2.57 0.12; C 0.48 1.60 1.58; H 0.01 0.96 2.35; H 1.53 1.32 1.48; H 0.51 2.61 2.05; C -2.19 3.39 0.95; H -2.86 3.86 0.20; H -1.92 4.18 1.67; H -2.80 2.65 1.51; C 0.63 3.70 -0.92; H 1.09 4.47 -0.28; H 1.46 3.12 -1.37; H 0.13 4.24 -1.75"}, {"no_saddle_in_DFT": "The potential has one between an intermediate with both the old and the new bonds and the products' complex. Its run crashed, or ran out of time or memory."}], "lowest_complexes_found": [{"what": "the products' complex", "enthalpy_over_the_free_reactants_at_298_K_kJ_mol": {"ωB97M-V": -199.8, "PW6B95-D3(BJ)": -192.3, "PBE0-D3(BJ)": -192.6, "r²SCAN-D4": -208.5, "range": "16.2 kJ/mol, 8% of their mean size", "signs": "agree"}, "entropy_at_298_K_J_mol_K": -223.1, "parting": ["Ni–N 1.89 Å, order 0.60", "Al–C 4.34 Å, order 0.00"], "forming": ["Ni–C 1.90 Å, order 1.07", "Al–N 1.91 Å, order 0.71; summed over that group's 2 donor atoms, 0.73"], "other_bonds_between_the_two": ["N–Al 1.95 Å, order 0.56"], "charge_on_the_first_reactants_atoms_e": 0.24}, {"what": "an intermediate with both the old and the new bonds", "enthalpy_over_the_free_reactants_at_298_K_kJ_mol": {"ωB97M-V": -161.2, "PW6B95-D3(BJ)": -158.5, "PBE0-D3(BJ)": -158.5, "r²SCAN-D4": -170.3, "range": "11.8 kJ/mol, 7% of their mean size", "signs": "agree"}, "entropy_at_298_K_J_mol_K": -224.7, "parting": ["Ni–N 1.90 Å, order 0.60", "Al–C 2.18 Å, order 0.49"], "forming": ["Ni–C 2.01 Å, order 0.70", "Al–N 1.91 Å, order 0.71; summed over that group's 2 donor atoms, 0.74"], "other_bonds_between_the_two": ["Ni–Al 2.48 Å, order 0.25"], "charge_on_the_first_reactants_atoms_e": 0.11}, {"what": "the reactants' complex", "enthalpy_over_the_free_reactants_at_298_K_kJ_mol": {"ωB97M-V": -125.9, "PW6B95-D3(BJ)": -121.9, "PBE0-D3(BJ)": -119.2, "r²SCAN-D4": -122.0, "range": "6.7 kJ/mol, 5% of their mean size", "signs": "agree"}, "entropy_at_298_K_J_mol_K": -210.9, "parting": ["Ni–N 1.92 Å, order 0.52; summed over that group's 2 donor atoms, 1.03", "Al–C 1.99 Å, order 0.99"], "forming": ["Ni–C 2.95 Å, order 0.03", "Al–N 2.04 Å, order 0.41"], "charge_on_the_first_reactants_atoms_e": 0.35}]}, {"whole_spin": "triplet", "tries": 200, "path": "The lowest found. A lower one may exist.", "stages": [{"no_saddle_in_DFT": "On the potential the free reactants can fall together into an intermediate with both the old and the new bonds with no barrier. ωB97X-D3(BJ) single points at 24 places on that approach, from +3 to -144 kJ/mol over those molecules in their lowest spins, rise by 11 kJ/mol, so there may be a barrier of up to about that, but a search from their top found no saddle of this reaction."}, {"saddle_between": "an intermediate with both the old and the new bonds and the products' complex, by descents on the potential, whose saddle is like this one", "imaginary_mode_cm-1": "109i", "enthalpy_over_the_free_reactants_at_298_K_kJ_mol": {"ωB97M-V": -82.1, "PW6B95-D3(BJ)": -81.1, "PBE0-D3(BJ)": -85.7, "r²SCAN-D4": -76.0, "range": "9.7 kJ/mol, 12% of their mean size", "signs": "agree"}, "of_which_zero_point_kJ_mol": 6.3, "entropy_at_298_K_J_mol_K": -191.7, "parting": ["Ni–N 2.18 Å, order 0.28", "Al–C 2.11 Å, order 0.69"], "forming": ["Ni–C 2.19 Å, order 0.46", "Al–N 1.98 Å, order 0.62; summed over that group's 2 donor atoms, 0.91"], "other_bonds_between_the_two": ["Ni–Al 2.34 Å, order 0.33", "Ni–C 2.20 Å, order 0.49"], "charge_on_the_first_reactants_atoms_e": 0.07, "spin_on_them": 1.82, "structure_Å": "Ni 0.00 0.00 0.00; C -2.31 2.08 1.09; H -2.01 2.61 2.02; H -2.98 2.76 0.53; H -2.92 1.22 1.40; N -1.19 1.62 0.31; C -0.26 2.44 -0.17; C -0.36 3.94 -0.05; H -0.22 4.24 1.00; H 0.39 4.45 -0.66; H -1.36 4.28 -0.36; N 0.75 1.79 -0.70; C 1.93 2.43 -1.24; H 2.49 3.01 -0.48; H 2.61 1.66 -1.63; H 1.70 3.12 -2.08; C -2.38 -1.42 -0.77; H -1.85 -1.18 -1.71; H -3.06 -0.57 -0.56; H -2.99 -2.32 -0.98; N -1.41 -1.64 0.28; C -1.78 -2.16 1.46; C -3.22 -2.29 1.87; H -3.75 -1.34 1.71; H -3.72 -3.05 1.25; H -3.32 -2.58 2.93; N -0.75 -2.56 2.16; C -0.81 -3.01 3.53; H -1.50 -3.87 3.66; H -1.11 -2.21 4.23; H 0.19 -3.35 3.83; Al 0.69 -2.05 0.89; C 1.05 -0.25 1.91; H 1.65 0.62 1.62; H 1.75 -0.89 2.46; H 0.29 0.07 2.64; C 1.18 -1.48 -1.12; H 2.27 -1.34 -1.13; H 0.98 -2.52 -1.44; H 0.78 -0.87 -1.94; C 1.99 -3.51 1.11; H 1.65 -4.42 0.59; H 2.98 -3.26 0.70; H 2.13 -3.79 2.17"}]}], "rates": {"whole_spin": "triplet", "caution": "Some of these results are doubtful; see the notes after them.", "°C": [100, 200, 300, 400], "log10_rate_constant_cm3_per_molecule_and_s": {"ωB97M-V": [-9.5, -9.5, -9.5, -9.6], "PW6B95-D3(BJ)": [-9.5, -9.5, -9.5, -9.6], "PBE0-D3(BJ)": [-9.5, -9.5, -9.4, -9.5], "r²SCAN-D4": [-9.5, -9.5, -9.5, -9.8], "range": [0.0, 0.0, 0.1, 0.3]}, "ωB97M-V_log10_chance_per_collision": [0.0, 0.0, 0.0, -0.2], "ωB97M-V_limited_at_300_°C_by": "the reactants' meeting, so this is only a ceiling, and the need to line up can make the real rate far lower", "ωB97M-V_tunnelling_factor_at_the_highest_saddle": [1.0, 1.0, 1.0, 1.0], "notes_on_the_results": {"caution": ["The singlet path has no rate, and may lie lower."]}}, "doubts": ["Some of these results are doubtful; see the notes after them."], "notes_on_the_results": {"doubts": ["The singlet saddle mixes spins (⟨S²⟩ is 0.71 in ωB97M-V, for 0), so one determinant describes it poorly, and nothing was projected out.", "DFT didn't confirm the potential's lowest saddle for a stage of the triplet path, so the one given is from its next, which was up to 39 kJ/mol higher.", "A stage of the triplet path has no saddle in DFT, and its rate takes that stage to be no bottleneck.", "The rate is the triplet path's, which the reactants in their lowest spins can reach only by a change of spin. That crossing wasn't calculated, and can make it far slower.", "Its highest saddle lies below the free reactants in electronic energy, where transition-state theory overstates the rate.", "At 100 °C and 1 bar a complex's free energy in ωB97M-V is 72 kJ/mol under both the free reactants' and the products'. So once collisions have cooled it the pair can be held there, and the products may come far more slowly than this rate, which counts only free reactants.", "The singlet path has no rate, and may lie lower."]}, "run_times": ["search over shapes, conformers and spins, with the learned potential OrbMol-v2 (31 atoms): 342 s on 16 vCPUs (AMD EPYC).", "ωB97X-D3(BJ) relaxations and vibrations, and single points in four functionals, in PySCF (31 atoms): 16,177 s on 16 vCPUs (AMD EPYC).", "search over shapes, conformers and spins, with the learned potential OrbMol-v2, 3 runs (13 to 24 atoms): 26 to 107 s each on 4 vCPUs (AMD EPYC).", "ωB97X-D3(BJ) relaxations and vibrations, and single points in four functionals, in PySCF (13 atoms): 320 s on 4 vCPUs (AMD EPYC).", "ωB97X-D3(BJ) relaxations and vibrations, and single points in four functionals, in PySCF, 2 runs (20 to 24 atoms): 1,838 to 6,612 s each on 8 vCPUs (AMD EPYC).", "search for a reaction's path, with the learned potential OrbMol-v2, 2 runs (44 atoms): 2,524 to 4,756 s each on 16 vCPUs (AMD EPYC).", "ωB97X-D3(BJ) saddle search and vibrations, and single points in four functionals, in PySCF (44 atoms): 39,635 s on 32 vCPUs (AMD EPYC).", "a saddle search in PySCF, with no result as it passed its time limit, 2 runs: 60,004 s each on 32 vCPUs (AMD EPYC).", "a saddle search in PySCF, with no result as it passed its time limit: 60,004 s on 60 vCPUs (AMD EPYC).", "ωB97X-D3(BJ) relaxation of a complex, its vibrations, and single points in four functionals, in PySCF, 3 runs (44 atoms): 12,194 to 17,163 s each on 32 vCPUs (AMD EPYC, Intel Xeon).", "search for a reaction's path, with the learned potential OrbMol-v2, 2 runs (44 atoms): 3,164 to 6,183 s each on 32 vCPUs (AMD EPYC).", "ωB97X-D3(BJ) single points along a path, and a saddle search from its top, in PySCF (44 atoms): 33,957 s on 32 vCPUs (AMD EPYC).", "ωB97X-D3(BJ) saddle search and vibrations, and single points in four functionals, in PySCF (44 atoms): 59,787 s on 60 vCPUs (Intel Xeon)."]}